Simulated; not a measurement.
{"series": "Adsorption of oxidants on bare β-Si₃N₄(10-10)", "what_changes": "the oxidant", "about": "These values are gathered from the members' own records, and the series may have further members that aren't given here. A pair of members is compared in the methods that have both. The methods disagree on it if two put it in opposite orders, each by more than any stated margin, and it's otherwise too close to tell if one is within that margin. Signs are counted likewise. A percentage is null where the mean size is within the margin. Agreement between methods doesn't show that they're right.", "quantities": [{"quantity": "adsorption energy, in eV", "methods_and_checks": ["Plane-wave PAW DFT, with one adsorbate in a periodic slab's cell. A learned potential proposed the poses, r²SCAN+rVV10 relaxed the best, and the other functionals took its lowest structure, which they relaxed again on metals and left as it was elsewhere, so another form may be lower in them. Each value is for the lowest structure found in which the adsorbate stays whole, counted from the clean slab and the free adsorbate, and is negative for binding. A member that reacted in every start, or in effect in its lowest structure, is missing. Reactions weren't searched for and no barrier was calculated, so a member with no remark on a lower product may be only metastable too. Members can also differ in their cell, as each one's coverage shows, and unlike surfaces in their slab's thickness and in how fully they're ended."], "members": [{"member": "H2O", "note": "0.8 per nm²; O bonded to the surface's Si at 1.87 Å; its class is unchecked against measurements", "r²SCAN+rVV10": -1.5, "rev-vdW-DF2": -1.34, "RPBE-D3": -1.2, "HSE06-D3": -1.47, "ωB97M-V": -1.51}, {"member": "O2", "note": "0.8 per nm²; O bonded to the surface's Si at 1.69 Å, with 3 Si–N bonds of the slab opened; its class is unchecked against measurements", "r²SCAN+rVV10": -4.31, "rev-vdW-DF2": -4.29, "RPBE-D3": -3.95, "HSE06-D3": -3.62, "ωB97M-V": -3.58}, {"member": "O3", "note": "0.8 per nm²; O bonded to the surface's Si at 1.68 Å, with 2 Si–N bonds of the slab opened; its class is unchecked against measurements", "r²SCAN+rVV10": -6.64, "rev-vdW-DF2": -6.25, "RPBE-D3": -5.75, "HSE06-D3": -6.5, "ωB97M-V": -6.97}], "agreement": {"margin": 0.05, "all methods": {"on_each_member's_sign": {"agree": 3, "disagree": 0}, "on_each_pair's_order": {"agree": 3, "disagree": 0}}, "rev-vdW-DF2 against r²SCAN+rVV10": {"on_each_member's_sign": {"agree": 3, "disagree": 0}, "on_each_pair's_order": {"agree": 3, "disagree": 0}, "mean_difference": 0.19, "mean_absolute_difference_as_percent_of_the_mean_size": 4.6, "mean_absolute_difference_in_changes_between_members_as_percent_of_their_mean_size": 7.2}, "RPBE-D3 against r²SCAN+rVV10": {"on_each_member's_sign": {"agree": 3, "disagree": 0}, "on_each_pair's_order": {"agree": 3, "disagree": 0}, "mean_difference": 0.517, "mean_absolute_difference_as_percent_of_the_mean_size": 12.4, "mean_absolute_difference_in_changes_between_members_as_percent_of_their_mean_size": 11.5}, "HSE06-D3 against r²SCAN+rVV10": {"on_each_member's_sign": {"agree": 3, "disagree": 0}, "on_each_pair's_order": {"agree": 3, "disagree": 0}, "mean_difference": 0.287, "mean_absolute_difference_as_percent_of_the_mean_size": 6.9, "mean_absolute_difference_in_changes_between_members_as_percent_of_their_mean_size": 12.8}, "ωB97M-V against r²SCAN+rVV10": {"on_each_member's_sign": {"agree": 3, "disagree": 0}, "on_each_pair's_order": {"agree": 3, "disagree": 0}, "mean_difference": 0.13, "mean_absolute_difference_as_percent_of_the_mean_size": 8.6, "mean_absolute_difference_in_changes_between_members_as_percent_of_their_mean_size": 20.6}}}]}